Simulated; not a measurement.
{"material": "amorphous Si₇₉Al₂₁ oxynitride with 33% N", "family": "silicate, aluminate and oxynitride glasses", "design": {"Al": 21, "Mg": 0, "Sr": 0, "La": 0, "Y": 0, "Sc": 0, "Ta": 0, "Ti": 0, "nitrogen": 33}, "nominal_atomic_percent": {"Si": 30.08, "Al": 8.0, "O": 41.49, "N": 20.44}, "method": "One small cell of this glass, which a learned potential quenched from the melt. r²SCAN in the DFT code relaxed the atoms without spin, in a cell whose volume the potential had set, and HSE06 was run on the result. A gap lies between a cell's highest filled and lowest empty levels at Γ, so tail and defect states count. The formation energy is from the elements' crystals and O₂ and N₂ molecules, with no correction. The quench is many orders of magnitude faster than any real melt's, and the glass has no hydrogen or pores, so a deposited film may be denser or lighter. This composition may crystallise, unmix or lose nitrogen when it is really melted.", "check_against_measurements": "None of these values has been checked against measurements.", "atoms_in_the_cell": {"Al": 7, "N": 17, "O": 33, "Si": 24}, "shows_crystalline_order": false, "formation_energy_ev_per_atom": -2.186, "r2scan_gap_ev": 3.724, "hse06_gap_ev": 4.697, "relaxation": {"converged": true, "steps": 6, "energy_change_ev": -0.099, "largest_force_left_ev_per_angstrom": 0.026}, "structure_from_the_learned_potential": {"cubic_cell_side_angstrom": 10.064, "positions_angstrom": {"Al": [[5.896, 5.386, 9.193], [7.989, 7.413, 5.222], [7.629, 3.456, 6.966], [7.831, 0.714, 3.395], [9.969, 1.379, 9.602], [5.641, 2.34, 4.123], [2.882, 8.434, 5.903]], "N": [[1.336, 2.204, 5.844], [6.6, 6.219, 5.1], [0.467, 5.909, 9.35], [1.746, 7.285, 6.916], [9.043, 7.142, 1.507], [8.36, 0.139, 9.139], [7.858, 9.869, 1.802], [4.083, 1.998, 5.092], [4.781, 8.43, 5.454], [2.247, 1.196, 3.168], [2.508, 0.108, 6.118], [1.18, 4.98, 4.691], [6.019, 3.302, 5.955], [2.12, 7.63, 4.363], [9.098, 3.216, 5.918], [3.585, 2.191, 7.861], [9.579, 1.097, 3.927]], "O": [[1.176, 0.848, 8.484], [6.635, 5.087, 7.591], [9.552, 6.778, 5.453], [3.678, 7.964, 1.693], [7.36, 2.538, 3.344], [4.762, 6.547, 9.764], [5.62, 0.688, 6.925], [6.248, 7.16, 1.873], [9.196, 0.504, 6.568], [6.139, 1.26, 0.226], [7.334, 5.622, 0.018], [0.084, 3.127, 9.272], [5.879, 8.894, 0.075], [3.265, 2.074, 0.62], [4.204, 6.349, 3.524], [9.778, 3.983, 2.555], [2.589, 4.21, 9.386], [0.328, 1.34, 1.223], [1.136, 8.112, 9.855], [7.51, 5.084, 2.596], [5.253, 3.646, 9.623], [1.531, 6.227, 2.095], [9.446, 8.119, 7.831], [7.418, 2.692, 8.451], [4.729, 2.559, 2.652], [7.792, 3.122, 0.899], [7.362, 8.832, 6.491], [0.394, 9.134, 2.468], [1.092, 4.534, 7.275], [8.199, 8.478, 3.858], [4.396, 5.707, 6.04], [2.362, 3.796, 2.453], [6.444, 0.546, 4.533]], "Si": [[7.111, 9.991, 0.284], [1.094, 6.667, 5.382], [6.708, 2.676, 9.859], [1.014, 4.365, 8.896], [8.592, 9.477, 7.625], [5.882, 5.043, 6.12], [0.637, 3.863, 5.905], [2.913, 7.175, 2.935], [3.635, 2.98, 9.401], [0.636, 0.703, 2.654], [2.608, 1.286, 4.856], [8.889, 8.625, 2.379], [4.997, 6.816, 4.89], [8.162, 3.634, 2.389], [4.802, 2.096, 6.596], [5.969, 9.616, 5.808], [3.19, 2.386, 2.234], [9.703, 1.63, 5.515], [7.547, 6.258, 1.467], [5.09, 7.676, 0.824], [0.501, 6.871, 0.703], [0.778, 7.385, 8.337], [2.138, 1.272, 7.304], [1.135, 4.665, 2.999]]}}, "structure_relaxed_by_dft": {"cubic_cell_side_angstrom": 10.064, "positions_angstrom": {"Al": [[5.89, 5.403, 9.184], [8.012, 7.4, 5.218], [7.642, 3.436, 6.988], [7.829, 0.722, 3.4], [9.975, 1.382, 9.612], [5.637, 2.345, 4.119], [2.889, 8.444, 5.897]], "N": [[1.35, 2.215, 5.827], [6.598, 6.23, 5.11], [0.453, 5.906, 9.336], [1.759, 7.296, 6.912], [9.031, 7.148, 1.485], [8.356, 0.143, 9.148], [7.848, 9.864, 1.809], [4.084, 2.011, 5.077], [4.781, 8.422, 5.459], [2.262, 1.166, 3.169], [2.493, 0.109, 6.12], [1.187, 4.995, 4.683], [6.038, 3.286, 5.954], [2.109, 7.664, 4.342], [9.122, 3.211, 5.952], [3.584, 2.205, 7.854], [9.589, 1.08, 3.935]], "O": [[1.201, 0.864, 8.504], [6.621, 5.102, 7.579], [9.559, 6.755, 5.497], [3.665, 7.968, 1.673], [7.379, 2.555, 3.364], [4.754, 6.568, 9.735], [5.597, 0.677, 6.93], [6.246, 7.175, 1.843], [9.213, 0.516, 6.59], [6.133, 1.269, 0.263], [7.329, 5.607, 0.012], [0.062, 3.123, 9.259], [5.889, 8.892, 0.04], [3.256, 2.054, 0.617], [4.21, 6.365, 3.517], [9.783, 3.986, 2.553], [2.564, 4.191, 9.402], [0.324, 1.346, 1.238], [1.125, 8.111, 9.857], [7.505, 5.101, 2.601], [5.238, 3.654, 9.631], [1.54, 6.206, 2.095], [9.455, 8.129, 7.845], [7.381, 2.697, 8.477], [4.74, 2.568, 2.631], [7.794, 3.135, 0.918], [7.365, 8.832, 6.482], [0.394, 9.124, 2.455], [1.122, 4.521, 7.272], [8.231, 8.467, 3.862], [4.381, 5.667, 6.005], [2.35, 3.76, 2.461], [6.444, 0.538, 4.533]], "Si": [[7.107, 9.998, 0.282], [1.102, 6.689, 5.38], [6.688, 2.688, 9.895], [0.994, 4.356, 8.891], [8.595, 9.482, 7.631], [5.875, 5.035, 6.11], [0.662, 3.87, 5.894], [2.921, 7.185, 2.929], [3.619, 2.973, 9.404], [0.645, 0.69, 2.66], [2.61, 1.284, 4.856], [8.89, 8.622, 2.377], [4.992, 6.814, 4.895], [8.166, 3.654, 2.404], [4.793, 2.092, 6.59], [5.968, 9.609, 5.819], [3.196, 2.36, 2.23], [9.723, 1.624, 5.523], [7.53, 6.256, 1.453], [5.084, 7.685, 0.798], [0.488, 6.87, 0.693], [0.783, 7.381, 8.333], [2.136, 1.272, 7.304], [1.141, 4.662, 2.999]]}}, "run_times": ["a learned potential's quench at 7 K/ps in LAMMPS, 4 melts to a run, 4 runs (399 to 402 atoms): 4,641 to 5,487 s each on 4 vCPUs (AMD EPYC).", "a learned potential's quench of 6 small cells in LAMMPS (79 atoms): 272 s on 4 vCPUs (AMD EPYC).", "r²SCAN relaxation, 6 runs (79 to 81 atoms): 16 to 166 s each on 16 vCPUs (AMD EPYC, Intel Xeon).", "r²SCAN single point, 6 runs (79 to 81 atoms): 7 to 12 s each on 16 vCPUs (AMD EPYC, Intel Xeon).", "HSE06 single point, 6 runs (79 to 81 atoms): 13 to 90 s each on 16 vCPUs (AMD EPYC, Intel Xeon)."]}